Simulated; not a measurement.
{"material": "Pnma MoGe₂(101) on I-43d Bi₄Ge₃O₁₂(100)", "family": "metals on semiconductors and insulators", "design": {"substrate": "Bi4Ge3O12", "film": "MoGe2", "fit": 1}, "method": "One abrupt interface between two stoichiometric slabs in vacuum, at 0 K, with the film strained to the substrate. Indices are on the axes of each space group's standard setting. Each crystal was relaxed beforehand in r²SCAN+rVV10 in VASP. The learned potential PET-MAD ranked its faces and endings, and with D3 chose the arrangement, and but for magnetic metals and some other magnets set the film's thinning and inner displacements and each slab's far face, which DFT holds as they are. r²SCAN+rVV10 in our DFT code (PAW, 480 eV, dipole correction) relaxed up to 6 Å on each side of the interface, and the same atoms of each slab alone, for up to three pairs of endings. The values are those of the pair with the highest work of separation less the cost of its two cuts, which is the potential's less what the bare slabs gain in DFT. Band edges are those of the unstrained bulk crystals in HSE06, plus any spin–orbit shift from r²SCAN in VASP, lined up by the atoms' potentials in each slab's middle, and followed to the interface along any field there.", "check_against_measurements": {"summary": "The barriers were compared with published measurements on 249 pairs, whatever face was measured and with a pair's two barriers related by its measured gap, and were 0.45 eV off for electrons and 0.53 for holes (root mean square), with the largest misses on wide gaps. Their differences between two substrates under one metal beat predicting none, though for electrons only narrowly without the gaps of over 5 eV, but those between two metals on one substrate didn't: they were 0.44 eV off against 0.38, though 70% of those measured at 0.2 eV or more had the right sign. The works were compared with those of 62 pairs, mostly from liquid drops on ceramics or glass and then raised by 28% (the median by which the solid metals' calculated surface energies exceed their liquids' measured surface tensions), and were 0.76 J/m² too high on average, most of all on nitrides, SiC and diamond, and their differences were worse than predicting none (1.04 against 0.54 J/m²). The dipole is unchecked. Where two metals' barriers were calculated to differ by 0.65 eV or more, the measured difference was typically a third of that, so a ranking of metals is the calculation's, and may not hold in real contacts. The 25 electron barriers that were calculated at 0.6 eV or less, with 1.5 eV or more for holes, were 0.5 eV too low on average. About a fifth of the library was added after this comparison: most of its magnets, ordered alloys and semimetals, every crystal of over 24 atoms, and those with Pr, Nd or a noble gas. Eleven electron barriers with those metals, seven of them Cr's, were then 0.77 eV off, or 0.43 without Cr on BN, which was 2.2 eV too low. Three more were stopped unfinished.", "properties": {"electron barrier": {"bar": "missed, with an error in a change of substrate of 0.63 eV, against a bar of 0.40 and 1.31 for predicting no change", "least_change_taken_as_resolved": "0.65 eV"}, "hole barrier": {"bar": "missed, with an error in a change of substrate of 0.80 eV, against a bar of 0.40 and 1.71 for predicting no change", "least_change_taken_as_resolved": "0.8 eV"}}, "failed": {"a barrier's change between two metals on one substrate": "an error of 0.44 eV, against a bar of 0.40 and 0.38 for predicting no change", "work of separation": "an error in a change of 1.04 J/m², against a bar of 0.45 and 0.54 for predicting no change"}}, "warnings": ["Only those faces of Bi₄Ge₃O₁₂ that have small cells were tried, so it may have one of lower energy.", "Nothing tests how far the two crystals would react in time, or whether this interface could be grown. Other faces, endings or oxygen contents can give very different values."], "caution": "Some of these results are doubtful; see the notes after them.", "substrate": {"formula": "Bi4Ge3O12", "space_group": "I-43d", "lattice_lengths_A": [10.468, 10.468, 10.468], "face": "(100)", "cells_in_the_ending": 1, "outer_planes_before_relaxing": "O, Ge at 1.3 Å, O₂ at 1.7 Å, Bi₂O₂ at 2.1 Å (the cut goes through a plane of GeO₄, and leaves it partly filled, with O)", "on_the_relaxed_bare_face": "each element's outermost atom lies at a depth of 0.0 Å for O, 1.6 Å for Ge and 2.8 Å for Bi", "r2scan_rvv10_gap_without_spin_orbit_coupling_eV": 4.15, "spin_orbit_coupling_included": true, "bare_ionisation_energy_eV": 8.32}, "film": {"formula": "MoGe2", "space_group": "Pnma", "lattice_lengths_A": [6.334, 3.451, 8.56], "face": "(101)", "cells_in_the_ending": 1, "outer_planes_before_relaxing": "MoGe, Ge at 0.6 Å, Ge at 1.3 Å, MoGe at 1.8 Å", "on_the_relaxed_bare_face": "each element's outermost atom lies at a depth of 0.0 Å for Mo and 0.1 Å for Ge", "note": "The lattice lengths are the unstrained crystal's, and the bare levels the strained film's.", "bare_work_function_eV": 4.65}, "fit": "3 cells of MoGe₂(101) on 1 of Bi₄Ge₃O₁₂(100), with [10-1] along [001], in 109.6 Å² and 241 atoms; the film is strained by +1.1% and −1.7% in the plane and +0.2% along its normal", "values": {"hole_barrier_eV": 2.82, "work_of_separation_J_per_m2": 1.49, "shortest_distance_across_A": 1.85, "interface_dipole_eV": -0.85}, "standard_errors": {}, "definitions": {"hole_barrier_eV": "The Fermi level less the substrate's valence edge.", "work_of_separation_J_per_m2": "The energy to part the interface into two relaxed slabs, with the film still strained.", "shortest_distance_across_A": "The shortest distance between an atom of the substrate and one of the film.", "interface_dipole_eV": "How far joining raises the film's levels against the substrate's, from where a common vacuum level puts them."}, "search": ["the learned potential PET-MAD, with D3's dispersion, relaxed 96 placings of 3 pairs of endings, and has a work of separation of 1.56 J/m² for this one", "Bi₄Ge₃O₁₂ ends, before relaxing and in one cell of its face, in O, Ge at 1.3 Å, O₂ at 1.7 Å, Bi₂O₂ at 2.1 Å (the cut goes through a plane of GeO₄, and leaves it partly filled, with O)", "MoGe₂ ends, before relaxing and in one cell of its face, in MoGe, Ge at 0.6 Å, Ge at 1.3 Å, MoGe at 1.8 Å"], "bonding": "shortest distance across 1.85 Å (Ge–O, the film's atom first); contacts within 1.17 times their covalent radii and 0.7 Å of both atoms' shortest: Ge–O 1.8 per nm² at 1.85 Å, Mo–O 2.7 per nm² at 1.87–2.22 Å, Ge–Ge 0.9 per nm² at 2.43 Å, Ge–Bi 1.8 per nm² at 2.99–3.04 Å", "structure": {"cell_A": [[10.468, 0.0, 0.0], [0.0, 10.468, 0.0], [0.0, 0.0, 50.4]], "symbols": "O Ge O O O O Bi Bi Ge O O O Bi Bi O O O O Ge Ge O O O O Bi Bi Ge O O O O Bi Bi O O O O Ge Ge O O O O Bi Bi Ge O O O O Bi Bi O O O O Ge Ge O O O O Bi Bi Ge O O O O Bi Bi O O O O Ge Ge O O O O Bi Bi Ge O O O O Bi Bi O O O O Ge Ge O O O O Bi Bi Ge O O O O Bi Bi O O O O Ge Ge O O O O Bi Bi Ge O O O Bi Bi O O O O Ge O Ge Mo Ge Ge Ge Mo Mo Ge Ge Ge Mo Ge Ge Mo Ge Ge Ge Mo Mo Ge Ge Ge Mo Ge Ge Mo Ge Ge Ge Mo Mo Ge Ge Ge Mo Ge Ge Mo Ge Ge Ge Mo Mo Ge Ge Ge Mo Ge Ge Mo Ge Ge Ge Mo Mo Ge Ge Ge Mo Ge Ge Mo Ge Ge Ge Mo Mo Ge Ge Ge Mo Ge Ge Mo Ge Ge Ge Mo Mo Ge Ge Ge Mo Ge Ge Mo Ge Ge Ge Mo Mo Ge Ge Ge Mo Ge Ge Mo Ge Ge Ge Mo Mo Ge Ge Ge Mo Ge", "substrate_atoms": 133, "positions_from_the_learned_potential_A": [[9.67, 2.54, 7.55], [9.35, 2.39, 9.14], [1.53, 1.19, 10.14], [3.26, 8.94, 9.7], [7.12, 9.29, 10.61], [8.3, 1.27, 9.94], [9.12, 9.41, 10.18], [6.04, 0.76, 10.19], [2.52, 10.26, 10.57], [10.04, 3.36, 10.44], [5.94, 2.96, 10.52], [9.26, 7.38, 10.83], [1.59, 3.17, 11.11], [3.13, 7.12, 11.18], [4.11, 5.18, 10.91], [1.28, 5.75, 11.17], [1.41, 9.27, 11.54], [3.94, 0.55, 11.39], [10.34, 6.53, 11.87], [5.18, 4.01, 11.65], [9.27, 10.02, 12.22], [6.51, 0.93, 12.31], [9.12, 5.56, 12.71], [6.5, 4.78, 12.57], [7.01, 6.95, 12.68], [8.54, 3.48, 12.67], [7.82, 0.04, 13.09], [0.58, 7.41, 13.24], [4.26, 3.14, 12.93], [0.4, 3.26, 13.03], [4.77, 7.24, 13.03], [4.32, 0.97, 13.48], [0.82, 9.57, 13.56], [2.17, 1.36, 13.55], [2.98, 9.21, 13.81], [7.2, 9.11, 13.96], [8.5, 1.34, 14.05], [3.91, 7.88, 14.42], [1.31, 2.62, 14.41], [7.11, 6.54, 14.81], [8.59, 3.93, 14.81], [2.21, 3.93, 15.15], [3.02, 6.54, 15.15], [4.36, 4.36, 15.29], [0.88, 6.11, 15.29], [7.85, 5.23, 15.72], [4.83, 8.59, 15.72], [0.4, 1.87, 15.72], [0.74, 8.25, 15.72], [4.49, 2.21, 15.72], [6.97, 8.73, 16.15], [8.73, 1.74, 16.15], [9.16, 10.07, 16.28], [6.54, 0.4, 16.28], [6.54, 4.49, 16.62], [9.16, 5.98, 16.62], [5.23, 1.31, 17.03], [0.0, 9.16, 17.03], [3.93, 4.49, 17.43], [1.31, 5.98, 17.43], [3.93, 0.4, 17.77], [1.31, 10.07, 17.77], [1.74, 1.74, 17.9], [3.49, 8.73, 17.9], [2.62, 5.23, 18.34], [5.98, 2.21, 18.33], [9.73, 8.25, 18.33], [5.64, 8.59, 18.34], [10.07, 1.87, 18.34], [9.59, 6.11, 18.77], [6.11, 4.36, 18.77], [7.45, 6.54, 18.9], [8.25, 3.93, 18.9], [1.87, 3.93, 19.24], [3.36, 6.54, 19.24], [9.16, 2.62, 19.64], [6.54, 7.85, 19.64], [1.87, 1.31, 20.05], [3.36, 9.16, 20.05], [7.45, 9.16, 20.39], [8.25, 1.31, 20.39], [9.59, 9.59, 20.52], [6.11, 0.88, 20.52], [2.62, 10.47, 20.95], [10.07, 3.36, 20.95], [5.64, 7.11, 20.95], [5.98, 3.02, 20.95], [9.73, 7.45, 20.95], [1.74, 3.49, 21.38], [3.49, 6.97, 21.38], [3.93, 4.83, 21.52], [1.31, 5.64, 21.52], [1.35, 9.7, 21.89], [3.88, 0.74, 21.92], [0.0, 6.55, 22.27], [5.22, 3.91, 22.27], [9.14, 9.69, 22.67], [6.47, 0.77, 22.61], [9.12, 5.61, 22.88], [6.53, 4.79, 23.04], [6.96, 6.9, 23.13], [8.74, 3.46, 22.98], [7.79, 10.45, 23.45], [0.67, 7.43, 23.62], [4.48, 3.03, 23.61], [0.39, 3.18, 23.51], [4.82, 6.93, 23.74], [4.35, 0.87, 23.99], [0.92, 9.52, 24.04], [2.29, 1.35, 24.45], [3.14, 9.16, 24.3], [6.86, 9.2, 24.28], [8.45, 1.34, 24.32], [3.92, 7.77, 25.01], [1.19, 2.62, 24.98], [7.55, 6.61, 25.35], [8.62, 3.89, 25.13], [1.92, 4.0, 25.78], [2.82, 6.5, 25.59], [4.0, 4.58, 25.69], [0.72, 6.26, 26.4], [7.8, 5.06, 26.12], [4.98, 8.05, 26.38], [0.25, 1.86, 26.22], [1.0, 8.45, 26.29], [7.14, 8.79, 26.4], [8.64, 1.81, 26.39], [9.16, 10.08, 26.29], [6.17, 0.55, 26.74], [6.3, 4.33, 26.67], [8.88, 4.96, 27.53], [10.32, 9.27, 27.38], [9.27, 7.81, 27.69], [0.56, 0.87, 42.85], [9.22, 2.62, 42.77], [6.63, 2.62, 42.33], [3.5, 0.87, 41.79], [8.13, 0.87, 41.25], [1.6, 2.62, 41.2], [5.76, 0.87, 40.37], [9.66, 2.62, 40.26], [3.88, 2.62, 39.96], [0.95, 0.87, 39.27], [8.63, 0.87, 38.63], [6.6, 2.62, 38.58], [4.34, 0.87, 37.93], [2.34, 2.62, 37.83], [10.02, 2.61, 37.26], [7.07, 0.88, 36.59], [1.3, 0.88, 36.2], [5.2, 2.62, 36.11], [9.39, 0.87, 35.29], [2.83, 2.62, 35.21], [7.53, 2.62, 34.82], [4.57, 0.88, 34.15], [1.79, 0.88, 33.57], [10.27, 2.64, 33.49], [7.98, 0.89, 32.86], [5.98, 2.62, 32.76], [3.22, 2.62, 32.17], [0.24, 0.93, 31.47], [4.96, 0.87, 31.13], [8.83, 2.66, 31.05], [2.55, 0.91, 30.26], [6.48, 2.56, 30.03], [0.65, 2.63, 29.59], [8.26, 0.83, 29.22], [5.44, 0.78, 28.41], [3.61, 2.6, 28.56], [0.56, 7.85, 42.85], [9.22, 9.6, 42.77], [6.63, 9.6, 42.33], [3.5, 7.85, 41.79], [8.13, 7.85, 41.25], [1.6, 9.6, 41.2], [5.76, 7.85, 40.37], [9.66, 9.6, 40.26], [3.88, 9.6, 39.96], [0.95, 7.85, 39.27], [8.63, 7.85, 38.63], [6.6, 9.6, 38.58], [4.34, 7.85, 37.93], [2.34, 9.6, 37.83], [10.02, 9.59, 37.26], [7.07, 7.86, 36.59], [1.3, 7.85, 36.2], [5.2, 9.6, 36.11], [9.39, 7.85, 35.29], [2.83, 9.6, 35.21], [7.53, 9.59, 34.82], [4.57, 7.86, 34.15], [1.8, 7.85, 33.56], [10.27, 9.59, 33.48], [7.97, 7.85, 32.86], [5.97, 9.61, 32.78], [3.19, 9.61, 32.16], [0.26, 7.81, 31.42], [4.95, 7.86, 31.15], [8.83, 9.59, 31.11], [2.55, 7.87, 30.28], [6.47, 9.6, 30.09], [0.66, 9.65, 29.65], [8.21, 7.8, 29.24], [5.31, 7.87, 28.54], [3.51, 9.62, 28.67], [0.56, 4.36, 42.85], [9.22, 6.11, 42.77], [6.63, 6.11, 42.33], [3.5, 4.36, 41.79], [8.13, 4.36, 41.25], [1.6, 6.11, 41.2], [5.76, 4.36, 40.37], [9.66, 6.11, 40.26], [3.88, 6.11, 39.96], [0.95, 4.36, 39.27], [8.63, 4.36, 38.63], [6.6, 6.11, 38.58], [4.34, 4.36, 37.93], [2.34, 6.11, 37.83], [10.02, 6.1, 37.26], [7.07, 4.37, 36.59], [1.3, 4.36, 36.2], [5.2, 6.11, 36.11], [9.39, 4.36, 35.29], [2.83, 6.11, 35.21], [7.53, 6.1, 34.82], [4.57, 4.37, 34.15], [1.8, 4.36, 33.57], [10.28, 6.11, 33.48], [7.98, 4.36, 32.85], [5.97, 6.1, 32.77], [3.2, 6.1, 32.15], [0.28, 4.39, 31.42], [4.98, 4.34, 31.13], [8.83, 6.11, 31.08], [2.57, 4.32, 30.26], [6.42, 6.12, 30.08], [0.7, 6.1, 29.47], [8.14, 4.47, 29.18], [5.4, 4.36, 28.51], [3.55, 6.07, 28.65]], "relaxed_positions_A": [[9.67, 2.54, 7.55], [9.35, 2.39, 9.14], [1.53, 1.19, 10.14], [3.26, 8.94, 9.7], [7.12, 9.29, 10.61], [8.3, 1.27, 9.94], [9.12, 9.41, 10.18], [6.04, 0.76, 10.19], [2.52, 10.26, 10.57], [10.04, 3.36, 10.44], [5.94, 2.96, 10.52], [9.26, 7.38, 10.83], [1.59, 3.17, 11.11], [3.13, 7.12, 11.18], [4.11, 5.18, 10.91], [1.28, 5.75, 11.17], [1.41, 9.27, 11.54], [3.94, 0.55, 11.39], [10.34, 6.53, 11.87], [5.18, 4.01, 11.65], [9.27, 10.02, 12.22], [6.51, 0.93, 12.31], [9.12, 5.56, 12.71], [6.5, 4.78, 12.57], [7.01, 6.95, 12.68], [8.54, 3.48, 12.67], [7.82, 0.04, 13.09], [0.58, 7.41, 13.24], [4.26, 3.14, 12.93], [0.4, 3.26, 13.03], [4.77, 7.24, 13.03], [4.32, 0.97, 13.48], [0.82, 9.57, 13.56], [2.17, 1.36, 13.55], [2.98, 9.21, 13.81], [7.2, 9.11, 13.96], [8.5, 1.34, 14.05], [3.91, 7.88, 14.42], [1.31, 2.62, 14.41], [7.11, 6.54, 14.81], [8.59, 3.93, 14.81], [2.21, 3.93, 15.15], [3.02, 6.54, 15.15], [4.36, 4.36, 15.29], [0.88, 6.11, 15.29], [7.85, 5.23, 15.72], [4.83, 8.59, 15.72], [0.4, 1.87, 15.72], [0.74, 8.25, 15.72], [4.49, 2.21, 15.72], [6.97, 8.73, 16.15], [8.73, 1.74, 16.15], [9.16, 10.07, 16.28], [6.54, 0.4, 16.28], [6.54, 4.49, 16.62], [9.16, 5.98, 16.62], [5.23, 1.31, 17.03], [0.0, 9.16, 17.03], [3.93, 4.49, 17.43], [1.31, 5.98, 17.43], [3.93, 0.4, 17.77], [1.31, 10.07, 17.77], [1.74, 1.74, 17.9], [3.49, 8.73, 17.9], [2.62, 5.23, 18.34], [5.98, 2.21, 18.33], [9.73, 8.25, 18.33], [5.64, 8.59, 18.34], [10.07, 1.87, 18.34], [9.59, 6.11, 18.77], [6.11, 4.36, 18.77], [7.45, 6.54, 18.9], [8.25, 3.93, 18.9], [1.87, 3.93, 19.24], [3.36, 6.54, 19.24], [9.16, 2.62, 19.64], [6.54, 7.85, 19.64], [1.87, 1.31, 20.05], [3.36, 9.16, 20.05], [7.45, 9.16, 20.39], [8.25, 1.31, 20.39], [9.59, 9.59, 20.52], [6.11, 0.88, 20.52], [2.62, 10.47, 20.95], [10.07, 3.36, 20.95], [5.64, 7.11, 20.95], [5.98, 3.02, 20.95], [9.73, 7.45, 20.95], [1.74, 3.49, 21.38], [3.49, 6.97, 21.38], [3.93, 4.83, 21.52], [1.31, 5.64, 21.52], [1.35, 9.71, 21.88], [3.88, 0.73, 21.92], [-0.0, 6.55, 22.27], [5.21, 3.9, 22.28], [9.14, 9.7, 22.65], [6.49, 0.79, 22.6], [9.12, 5.6, 22.87], [6.52, 4.78, 23.05], [6.95, 6.89, 23.17], [8.74, 3.46, 23.0], [7.79, 10.46, 23.44], [0.69, 7.44, 23.6], [4.45, 2.99, 23.57], [0.38, 3.14, 23.5], [4.79, 6.93, 23.74], [4.33, 0.88, 24.0], [0.91, 9.52, 24.05], [2.29, 1.36, 24.48], [3.11, 9.13, 24.29], [6.88, 9.2, 24.26], [8.45, 1.34, 24.32], [3.89, 7.75, 25.02], [1.18, 2.63, 24.99], [7.54, 6.62, 25.34], [8.68, 3.91, 25.13], [1.88, 4.04, 25.76], [2.81, 6.52, 25.7], [3.97, 4.58, 25.8], [0.65, 6.28, 26.47], [7.79, 5.06, 26.1], [4.99, 8.08, 26.35], [0.24, 1.89, 26.25], [0.93, 8.45, 26.26], [7.12, 8.87, 26.41], [8.63, 1.82, 26.4], [9.17, 10.11, 26.27], [6.16, 0.56, 26.62], [6.3, 4.3, 26.6], [8.84, 4.98, 27.54], [10.31, 9.3, 27.39], [9.2, 7.85, 27.68], [0.54, 0.87, 42.87], [9.2, 2.62, 42.79], [6.61, 2.61, 42.35], [3.48, 0.87, 41.81], [8.11, 0.87, 41.28], [1.58, 2.61, 41.22], [5.74, 0.87, 40.4], [9.64, 2.61, 40.28], [3.86, 2.61, 39.98], [0.93, 0.87, 39.29], [8.61, 0.87, 38.65], [6.58, 2.61, 38.6], [4.32, 0.87, 37.95], [2.32, 2.61, 37.85], [10.0, 2.6, 37.28], [7.05, 0.87, 36.61], [1.28, 0.87, 36.22], [5.18, 2.62, 36.14], [9.37, 0.87, 35.32], [2.81, 2.61, 35.23], [7.51, 2.61, 34.84], [4.55, 0.88, 34.17], [1.8, 0.87, 33.57], [10.26, 2.63, 33.5], [7.99, 0.88, 32.87], [5.98, 2.61, 32.76], [3.26, 2.62, 32.22], [0.26, 0.91, 31.47], [4.99, 0.87, 31.13], [8.87, 2.63, 31.01], [2.59, 0.91, 30.27], [6.51, 2.56, 29.97], [0.74, 2.66, 29.6], [8.27, 0.79, 29.23], [5.5, 0.71, 28.37], [3.71, 2.57, 28.66], [0.54, 7.85, 42.87], [9.2, 9.59, 42.79], [6.61, 9.59, 42.35], [3.48, 7.85, 41.81], [8.11, 7.85, 41.28], [1.58, 9.59, 41.22], [5.74, 7.85, 40.4], [9.64, 9.59, 40.28], [3.86, 9.59, 39.98], [0.93, 7.85, 39.29], [8.61, 7.84, 38.65], [6.58, 9.59, 38.6], [4.32, 7.85, 37.95], [2.32, 9.59, 37.85], [10.0, 9.58, 37.28], [7.05, 7.85, 36.61], [1.28, 7.85, 36.22], [5.18, 9.59, 36.14], [9.37, 7.85, 35.32], [2.81, 9.59, 35.23], [7.51, 9.59, 34.84], [4.55, 7.86, 34.17], [1.81, 7.85, 33.56], [10.26, 9.59, 33.49], [8.0, 7.83, 32.88], [5.97, 9.6, 32.78], [3.23, 9.6, 32.2], [0.3, 7.82, 31.41], [4.99, 7.85, 31.16], [8.86, 9.59, 31.11], [2.62, 7.86, 30.23], [6.5, 9.57, 30.1], [0.71, 9.66, 29.63], [8.25, 7.81, 29.26], [5.29, 7.88, 28.54], [3.51, 9.65, 28.7], [0.54, 4.36, 42.87], [9.2, 6.1, 42.79], [6.61, 6.1, 42.35], [3.48, 4.36, 41.81], [8.11, 4.36, 41.28], [1.58, 6.1, 41.22], [5.74, 4.36, 40.4], [9.64, 6.1, 40.28], [3.86, 6.1, 39.98], [0.93, 4.36, 39.29], [8.61, 4.35, 38.65], [6.58, 6.1, 38.6], [4.32, 4.36, 37.95], [2.32, 6.1, 37.85], [10.0, 6.09, 37.28], [7.05, 4.36, 36.61], [1.28, 4.36, 36.22], [5.18, 6.11, 36.14], [9.37, 4.36, 35.32], [2.81, 6.1, 35.23], [7.51, 6.1, 34.84], [4.55, 4.37, 34.17], [1.81, 4.36, 33.57], [10.26, 6.1, 33.5], [8.0, 4.36, 32.85], [5.98, 6.09, 32.77], [3.25, 6.09, 32.19], [0.3, 4.39, 31.45], [5.02, 4.33, 31.1], [8.88, 6.11, 31.07], [2.59, 4.31, 30.28], [6.47, 6.13, 30.04], [0.75, 6.09, 29.45], [8.17, 4.46, 29.19], [5.39, 4.39, 28.46], [3.57, 6.03, 28.71]], "largest_force_eV_per_A": 0.051}, "notes_on_the_results": {"known_limit": "Against measurements of liquid metals on crystals with a gap, this method's works of separation did worse than predicting no change. They are those of ideal, clean faces, and can be many times the measured ones, above all on diamond, SiC and nitrides. ", "warnings": ["Bi₄Ge₃O₁₂'s bare levels, and so the dipole, are those of its partly filled plane, and may be far from a real surface's. So may the line-up, where the crystals hardly bond.", "The joined cell has rearranged, moving an atom of O in Bi₄Ge₃O₁₂ by 1.3 Å, and another search could end elsewhere.", "Alone, the slab of Bi₄Ge₃O₁₂ has rearranged, moving an atom of O by 1.4 Å. Its bare levels are that slab's, and the work is measured against it."]}, "run_times": ["structure search with the learned potential PET-MAD and D3 (241 atoms): 999 s on 16 vCPUs (Intel Xeon).", "r²SCAN+rVV10 potentials and edges of a bulk crystal in our DFT code (38 atoms): 28 s on 16 vCPUs (AMD EPYC).", "HSE06 band edges of a bulk crystal in our DFT code (38 atoms): 45 s on 60 vCPUs (AMD EPYC).", "r²SCAN+rVV10 relaxation of a slab in our DFT code, 7 runs (108 to 241 atoms): 147 to 2,043 s each on 16 vCPUs (AMD EPYC, Intel Xeon).", "r²SCAN+rVV10 single point of a slab in our DFT code, 7 runs (108 to 241 atoms): 77 to 591 s each on 16 vCPUs (Intel Xeon)."]}